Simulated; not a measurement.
{"series": "Ir clusters on TiN(111), with a full layer of F in the places of the next N", "what_changes": "the number of atoms", "about": "These values are gathered from the members' own records, and the series may have further members that aren't given here. A pair of members is compared in the methods that have both. The methods disagree on it if two put it in opposite orders, each by more than any stated margin, and it's otherwise too close to tell if one is within that margin. Signs are counted likewise. A percentage is null where the mean size is within the margin. Agreement between methods doesn't show that they're right.", "quantities": [{"quantity": "energy per atom over the bulk metal, in eV", "methods_and_checks": ["Slab DFT in our DFT code, on the lowest flat and heaped clusters that a search with learned potentials and DFT found. Each semilocal method relaxed those, and any hybrid's or VASP's values are single points. A positive binding is a gain. One that breaks or much stretches a bond of the slab counts as reacted, and is used only where no other was found, or where most clusters react. A cluster is heaped if an atom sits on top of others, or stands over 1.2 Å above one and clearly further from the slab, so an upright one counts. Any other is called flat, and can be tilted, puckered or even three-dimensional. Either may be a saddle. This method missed our own marks against measurements. In r²SCAN+rVV10, dimers' binding on metals had a median error of 47% (0.09 eV; always guessing the measured median gives 34%), too strong in 6 of 14, with the right sign in 10 of 11 changes over 0.1 eV. Lone atoms' binding, nearly all on metals, had a median error of 26% (0.53 eV; always guessing the measured median gives 15%), too strong in 21 of 26, with the right sign in 48 of 62 changes over 0.1 eV. Whether the flat cluster of six is the lower gave the observed wetting in 50 of 59 pairs, and wrongly said 'wets' in 9 and 'does not wet' in 0, while guessing that metals alone are wetted gets 50. No nitride, silica or passivated face was among these. The search can miss a form's lowest cluster, and the slab, its mesh or a sheet's cell can be too small. A search of twice the effort from another seed, on 25 random pairs whose surface mostly stays intact, ended over 0.1 eV lower for 8 of 129 structures and as much higher for 1 (by at most 1.2 eV, or 11% of that one's binding against free atoms). It found 6 forms that the first hadn't, and missed 3. With a denser mesh (and a metal one layer thicker) or a wider sheet, the binding per atom of 12 clusters of four against free atoms moved by at most 0.09 eV (2%). Heaped less flat moved by at most 0.11 eV (10% of its mean size), but for one case whose new search missed the lowest heap, by 2.0 eV."], "members": [{"member": "2 atoms", "note": "The surface reacts, and a lower structure may well have been missed.", "r²SCAN+rVV10": 2.64, "RPBE": 2.32, "PBEsol": 2.75}, {"member": "3 atoms", "note": "The surface reacts, and a lower structure may well have been missed.", "r²SCAN+rVV10": 2.44, "RPBE": 2.1, "PBEsol": 2.47}], "agreement": {"margin": 0.04, "all methods": {"on_each_member's_sign": {"agree": 2, "disagree": 0}, "on_each_pair's_order": {"agree": 1, "disagree": 0}}, "RPBE against r²SCAN+rVV10": {"on_each_member's_sign": {"agree": 2, "disagree": 0}, "on_each_pair's_order": {"agree": 1, "disagree": 0}, "mean_difference": -0.33, "mean_absolute_difference_as_percent_of_the_mean_size": 13.0, "mean_absolute_difference_in_changes_between_members_as_percent_of_their_mean_size": 10.0}, "PBEsol against r²SCAN+rVV10": {"on_each_member's_sign": {"agree": 2, "disagree": 0}, "on_each_pair's_order": {"agree": 1, "disagree": 0}, "mean_difference": 0.07, "mean_absolute_difference_as_percent_of_the_mean_size": 2.8, "mean_absolute_difference_in_changes_between_members_as_percent_of_their_mean_size": 40.0}}}]}